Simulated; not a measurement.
{"formula": "MnPd3Pt2", "space_group": "Cmmm", "property": "Bader charges", "method": {"name": "r²SCAN, with Bader's analysis of the density", "program": "our DFT code", "known_error": "In our tests on over 100 crystals, our DFT code's and VASP's mean charges of an element differed by 0.01 e in the median, and by about 0.3 e at most, in perchlorates, where our DFT code's match a calculation with all the electrons."}, "notes": ["Sites are numbered by element in the order of the structure's list, and are given only where an element's atoms differ by 0.05 e or more.", "A Bader charge is not an oxidation state: in a salt it's usually smaller, and in an alloy it also counts how the atoms share the space.", "Our own script averages the atoms' charges, and gives any maximum of the density on a bond between two like atoms of a non-metal or metalloid to those atoms.", "Electrons between the atoms, as in an electride, count as an atom's unless the density has a maximum there.", "The values leave out spin–orbit coupling.", "The remaining notes are on the crystal's structure and ground state.", "r²SCAN can give a metal moments that are too large, or that the real one lacks, and can choose the wrong order."], "values": {"mean_charges_e": {"Mn": 1.05, "Pd": -0.09, "Pt": -0.38}, "charges_of_unlike_sites_e": {"Pd1": -0.18, "Pd2": -0.05}, "mean_basin_volumes_Å3": {"Mn": 10.2, "Pd": 14.9, "Pt": 17.3}}, "structure": {"cell": {"a": 3.877, "b": 11.767, "c": 3.924}, "sites": [["Mn", "2a", 0, 0, 0], ["Pd", "2c", 0.5, 0, 0.5], ["Pd", "4i", 0, 0.3365, 0], ["Pt", "4j", 0, 0.1659, 0.5]], "relaxed_in": "r²SCAN", "starting_structure": "a guess, made by putting other elements into another crystal's structure, and relaxing or resizing it with learned potentials"}, "ground_state": {"method": "r²SCAN", "program": "our DFT code", "energy_above_hull_meV_per_atom": 8, "magnetic_order": "antiferromagnetic"}, "run_times": {"this_property": ["Our DFT code, r²SCAN single point with Bader charges (12 atoms, 486 k-points, spin-polarised): 34 s on 16 vCPUs (AMD EPYC)."]}}